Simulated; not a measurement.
{"what": "One Ar atom of 25 eV hits bare TiN(100), after adding 8.4 Cl per nm², along the normal, as an ion from a plasma would", "aimed_at": "point 1 of an evenly scattered sequence", "series": "Other records change one of the energy, the projectile, the angle, the aim and the surface.", "method": "Born–Oppenheimer dynamics on r²SCAN forces from plane-wave PAW DFT in VASP, at a cutoff of 400 eV, with the PAW files Ti_sv_GW, N_GW_new, Cl_h and Ar_GW, the Γ point, Gaussian smearing of 0.2 eV and no dipole correction. Our script moved the atoms by velocity Verlet, with a varying time step. The slab was relaxed in r²SCAN, to forces of 0.04 eV/Å, and starts at rest, with no thermal or zero-point motion. The Ar arrives as a neutral atom with 25 eV far from the surface, and stands for an ion that has been neutralised on its way in. The atoms at the slab's back are on weak springs, with friction and a mass of at least 16 daltons, so that they take up the shock as a deep solid would. Atoms over 6.3 Å to the side of the first contact have a weaker friction, which takes up what would have spread sideways, unless the projectile has touched them or they're off their sites. Spin-polarised states are tried as atoms come loose, but only for H and for those with two or more unpaired electrons when free, and not always for fast ones, which can be taken out from 1 Å beyond a bond's length. If a trial's state is lower, and the atom or group that gains the moment is loose, that gets the difference back as motion, having been pulled back by too high a state. Otherwise the difference is lost. Whatever comes clear of the slab is taken out of the cell, and its energy is corrected for the rest of its way by calculating it and the slab apart. The run ends 60 fs after the last atom had 1 eV or was on its way out, or at a limit of time or steps. It goes on for up to 510 fs after the hardest collision while a halogen, or a projectile heavier than He, is driven in and most of the energy is potential, since it may then rebound. If a bond has changed, an atom other than H is over 2 Å from its place, or the slab has gained or lost an atom, it's then relaxed with its back held, which is a sudden quench.", "surface": "The slab was cut from the bulk crystal, with 4 atomic layers. The lowest 2 are held at the bulk's places. The modified layer is the lowest of 6,314 structures that a search on learned potentials tried, of which r²SCAN+rVV10 in our DFT code relaxed and ranked the best. It needn't be the form that a plasma leaves. For this impact it was repeated sideways, to 3.5 times the area. The cell is Ti₁₁₂Cl₂₁N₁₁₂, over 250 Å², and 8.7 Å thick. Here only 56 atoms count as its back, and the rest are free. Before the impact, as judged by distance, 21 of the cell's 21 Cl atoms are already bonded to the host.", "known_errors": "This is one trajectory, and no yield or mean. The first collision changes smoothly with the aim and the energy, but what leaves and what damage stays can change wholly with a shift of a few tenths of an Å, as a real surface's vibrations would bring. The surface is undamaged, where one under a plasma is soon disordered. The electrons stay in their ground state, so an ion's neutralisation energy and any heating of the electrons are left out. Along the part of its path that lies no more than 1 Å outside the slab, Lindhard and Scharff's formula puts the projectile's loss to them at 2.0 eV (8% of its energy), which is only a rough guide for so slow an atom. The usual cells' sizes and frictions were tested with the learned potential NEP89 and a ZBL repulsion, on 780 impacts of Ar at 25 to 75 eV on 13 surfaces, against cells of about 800 to 1,500 atoms, which for the amorphous ones were wider but no deeper. The projectile's fate was the same in 97%, and the energy that it kept differed by a mean 0.4% of the impact's. Where either cell lost an atom off its top, both lost as many in about 70%. The counts of broken bonds differed by 28% of their mean. This sort of impact hasn't been checked against measurements.", "depths": "Depths count down from the host's top, which is the highest atom of its own elements in the slab at rest, outside any loose molecule, and are negative above that. Bonds are judged by distance.", "first_atoms_near_the_line_of_flight_in_r²SCAN": [{"atom": "Cl", "depth_Å": -2.17, "off_the_line_by_Å": 1.36, "bonded_to": "1 Ti", "its_shortest_bond_Å": 2.23, "Bader_charge_e": -0.53}, {"atom": "N", "depth_Å": 0.27, "off_the_line_by_Å": 1.01, "bonded_to": "5 Ti", "its_shortest_bond_Å": 2.06, "Bader_charge_e": -1.65}, {"atom": "Ti", "depth_Å": 0.03, "off_the_line_by_Å": 1.48, "bonded_to": "1 Cl and 5 N", "its_shortest_bond_Å": 2.08, "Bader_charge_e": 1.99}, {"atom": "Ti", "depth_Å": 0.34, "off_the_line_by_Å": 1.63, "bonded_to": "5 N", "its_shortest_bond_Å": 1.96, "Bader_charge_e": 1.89}], "outcome_in_r²SCAN": "The Ar is reflected, and keeps 2.54 eV (10.2% of its energy). Nothing else leaves within 257 fs. Once relaxed, atoms of the slab that have moved by over 1 Å: 2 Cl (the deepest began 2.2 Å above the host's top). The furthest move is 2.24 Å. Bonds between its remaining atoms that are broken: 2 Ti–Cl. New ones: 2 Ti–Cl (2.23 to 2.25 Å).", "the_trajectory_in_r²SCAN": {"fs": 257, "steps": 113, "the_projectile's_greatest_depth_Å": -0.9, "its_closest_approaches_Å": {"Cl": 1.88, "N": 2.02, "Ti": 1.79}, "what_came_clear": [{"what": "Ar", "through": "the top", "clear_after_fs": 198, "kinetic_energy_far_away_eV": 2.54, "degrees_from_the_normal": 18, "turned_by_degrees": 162, "cost_of_the_rest_of_its_way_when_taken_out_eV": 0.03}], "greatest_kinetic_energy_of_one_of_the_slab's_atoms_eV": {"Ti": {"in_the_trajectory": 3.96, "from_a_head-on_collision_of_two_free_atoms": 24.8}, "N": {"in_the_trajectory": 1.45, "from_a_head-on_collision_of_two_free_atoms": 19.22}, "Cl": {"in_the_trajectory": 5.5, "from_a_head-on_collision_of_two_free_atoms": 24.91}}, "where_the_energy_is_at_the_end_eV": {"the_motion_of_all_that_left": 2.54, "the_motion_of_all_that_stayed": 7.24, "potential_energy": 9.25, "taken_up_by_friction": 6.16, "lost_by_the_total's_error": -0.19}, "some_steps": {"columns": ["fs", "the projectile's depth, Å", "its kinetic energy, eV", "its nearest atom, Å", "the slab's kinetic energy, eV", "the potential energy, eV"], "rows": [[1.2, -5.57, 25.03, "Cl 3.67", 0.0, -0.03], [7.1, -4.92, 24.95, "Cl 3.07", 0.0, 0.05], [13.0, -4.27, 24.25, "Cl 2.51", 0.01, 0.74], [19.2, -3.63, 21.24, "Cl 2.05", 0.27, 3.51], [25.9, -2.99, 16.67, "Cl 1.88", 2.27, 6.1], [33.3, -2.39, 15.36, "Cl 2.20", 5.21, 4.46], [41.0, -1.83, 13.68, "N 2.26", 6.37, 4.99], [50.6, -1.23, 8.14, "Ti 1.95", 7.75, 9.16], [56.1, -1.0, 3.89, "Ti 1.79", 8.42, 12.79], [67.5, -0.92, 1.34, "Ti 2.14", 10.39, 13.35], [114.2, -2.07, 2.11, "Cl 2.76", 9.37, 12.96], [153.5, -3.38, 2.55, "Cl 3.38", 10.73, 9.76], [192.8, -4.7, 2.58, "Cl 4.01", 9.09, 10.04], [234.9, null, null, null, 7.89, 9.41]]}}, "the_hardest_collision": {"about": "The step with the greatest force on the projectile, before anything had left. Its potential energy counts from the slab at rest and the projectile far away, and is a single point in each method on r²SCAN's structures. ", "fs": 56.1, "depth_Å": -1.0, "nearest_atom": "Ti", "distance_Å": 1.79, "r²SCAN_force_eV_per_Å": 20.3, "the_projectile's_kinetic_energy_eV": 3.89, "potential_energy_eV": {"r²SCAN": 12.78, "r²SCAN+rVV10": 12.49, "PBEsol": 11.6, "RPBE": 13.71}, "the_methods'_spread": "2.11 eV, which is 8% of the impact's energy"}, "afterwards": {"about": "The slab was relaxed in r²SCAN to forces of 0.05 eV/Å, which can leave a few tenths of an eV of strain. The lasting energy is that of this slab, and of each atom or group that was taken out, relaxed and at rest, over the untouched slab's and the free projectile's. The other methods' are single points on r²SCAN's structures. One k-point couples the damage to its periodic images, so each method's value includes -0.01 eV, by which a shifted 2×2 mesh changes r²SCAN's on the same structures.", "lasting_energy_eV (negative is downhill)": {"r²SCAN": 0.91, "r²SCAN+rVV10": 0.89, "PBEsol": 0.77, "RPBE": 1.0}, "methods_on_its_sign": "they agree", "starting_places_with_no_like_atom_within_1_Å": "2 Cl", "the_furthest_moves_of_over_1_Å": ["Cl from -1.34 0.23 2.17 to -3.15 -1.09 2.14", "Cl from 2.88 0.23 2.17 to 4.59 -0.98 2.13"]}, "starting_structure": {"about": "36 atoms at and beneath the first contact, relaxed in r²SCAN. All places are in Cartesian Å, with x and y from the aim, and z from the host's top. The line of flight crosses x = y = 0 at z = 4.19.", "cell": [[12.673, 8.449, 0.0], [-4.224, 16.897, 0.0], [0.0, 0.0, 22.7]], "atoms": ["Cl 0.76 2.78 2.20", "Cl -1.34 0.23 2.17", "Cl 2.88 0.23 2.17", "Cl -1.35 -3.12 2.17", "Cl 2.88 -3.13 2.17", "Ti 0.76 2.78 0.00", "Ti -3.46 2.78 0.00", "Ti -1.35 0.61 -0.03", "Ti 2.88 0.61 -0.03", "Ti -1.35 -3.50 -0.03", "Ti 2.88 -3.50 -0.03", "N -1.35 2.78 -0.25", "N 2.88 2.78 -0.25", "N 0.76 0.66 -0.27", "N -3.46 0.66 -0.27", "N 0.76 -3.55 -0.27", "Ti 0.76 -1.44 -0.34", "Ti -3.46 -1.44 -0.34", "N -1.35 -1.44 -0.34", "N 2.88 -1.44 -0.34", "N 0.76 2.78 -2.27", "N -1.35 0.67 -2.28", "N 2.88 0.67 -2.28", "N -1.35 -3.56 -2.28", "Ti -1.35 2.78 -2.29", "Ti 2.88 2.78 -2.29", "N 0.76 -1.44 -2.30", "N -3.46 -1.44 -2.30", "Ti 0.77 0.72 -2.33", "Ti -3.46 0.72 -2.33", "Ti 0.76 -3.61 -2.33", "Ti -1.35 -1.44 -2.37", "Ti 2.88 -1.44 -2.37", "Ti 0.76 -1.44 -4.39", "Ti -1.35 0.67 -4.43", "N 0.77 0.67 -4.48"]}, "run_times": ["r²SCAN relaxation in VASP (245 atoms): 11,644 s on 60 vCPUs (Intel Xeon).", "single points of a free atom or molecule in VASP, in several spin states (r²SCAN) (1 atoms): 32 s on 16 vCPUs (AMD EPYC).", "a leg of a r²SCAN trajectory in VASP, 5 runs (246 atoms): 6,135 to 12,699 s each on 60 vCPUs (AMD EPYC, Intel Xeon).", "r²SCAN relaxation in VASP, after an impact (245 atoms): 13,056 s on 60 vCPUs (Intel Xeon).", "single points in VASP (r²SCAN, r²SCAN+rVV10, PBEsol, RPBE), 3 runs (245 to 246 atoms): 2,732 to 3,720 s each on 60 vCPUs (Intel Xeon).", "single points of a free atom or molecule in VASP, in several spin states (r²SCAN, r²SCAN+rVV10, PBEsol, RPBE) (1 atoms): 54 s on 16 vCPUs (AMD EPYC).", "single point in VASP (r²SCAN), 2 runs (245 atoms): 5,178 to 6,277 s each on 60 vCPUs (AMD EPYC).", "r²SCAN single point in VASP, with Bader's charges by critic2 (245 atoms): 2,242 s on 60 vCPUs (Intel Xeon)."]}